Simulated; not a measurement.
{"property": "local vibrational modes of a defect", "host": "wurtzite AlN", "formula": "AlN", "defect": "B on a site of Al paired with a vacancy of Al", "symbol": "B_Al–v_Al", "charge": "0", "space_group_of_the_host": "P6_3mc", "series": ["Local modes of B on a site of Al paired with another defect, in wurtzite AlN", "Local modes of B_Al–v_Al in wurtzite AlN, by charge", "Local modes of B_Al–v_Al(0) across hosts"], "method": "Every value is calculated by DFT, and not measured, in the plane-wave PAW program VASP 6.6.1, and is in the meta-GGA r²SCAN unless it's under another method's name. The cell has 72 sites, on the lattice of r²SCAN in our DFT code, with one mean-value k-point, a cutoff of 500 eV and the PAW files Al, B_GW and N_GW_new. Each run began with a rough one in PBEsol. The form and spin that it starts from were the lowest at this charge in HSE06, in a search of many sites, shapes and spins in our DFT code, on an earlier build, in which this charge is stable for some Fermi levels. That leaves out states whose carrier spreads into the host's bands. Such a search misses a lower form in about 4% of cases. r²SCAN relaxed that start, and moved the light atom (B#1) by ±0.02 Å along three axes. The other force constants began as the perfect supercell's in r²SCAN, with guessed springs for new bonds. Those that a local mode needs were then calculated, by further moves along it, until at least 95% of it lay along calculated moves. That analysis is by our own code. To compare methods, the screened hybrid HSE06 and the GGAs PBEsol and RPBE were each set to relax the defect in that cell, and to move one light atom there along its stiffest axis. All keep that one lattice. Each method's own would change its values. There is no dispersion term, spin–orbit coupling, temperature or zero-point expansion of the lattice.", "lab_check": "For modes of heavier atoms, r²SCAN passed a check against 45 measured lines in semiconductors, with none in an oxide. It found no mode for one. Its harmonic values of the rest were 2.0% off on average and 9% at worst, and its changes between defects in one host were 8% off, with the right sign in 269 of the 270 that were over 3%. HSE06 was about 2% off, and PBEsol and RPBE 3 to 4% too low. Over both H and heavier atoms, 45 isotope shifts were 4.6% off. Most of the measured lines were read in abstracts, reviews and tables, and no mode in a gap of the host's bands was among them.", "known_error": "In 95 defects in oxides, nitrides and other crystals with wide gaps, a cell of about twice this size changed local modes by 0.5% on average and 2.6% at most, but for one that relaxed otherwise. A 2×2×2 k-mesh changed those of about 120 defects by 0.2% on average and 3% at most. Harder PAW files at 950 eV changed 115 defects' modes by 0.5% on average and 7% at most. Moving every atom changed three defects' by at most 0.2%. A mode near a band's edge can count as local in one cell and not in another, and one can be missed if it's weakly localised, above all in a gap, or if it lies mostly on a displaced neighbour. Under 1,000 cm⁻¹ HSE06's values, which come from its forces, are now and then rough. ", "definitions": "A local mode here lies outside the perfect crystal's phonon bands (over 1% above their top, or in a gap and 2.5% clear of them), and has at least 30% of its kinetic energy on the light atoms and their neighbours. The defect's other atoms may have modes of their own, which are given apart, and only where they were calculated and lie over 2% above the bands. The point group is that of the atoms within about 3 Å of the defect, to 0.05 Å. Modes that it makes degenerate are given as one, at their mean, since the cell's shape and its k-points can split them, and can lower the point group too. Wavenumbers are harmonic unless they're called anharmonic, and are for each element's commonest isotope. Whether a mode shows in infrared absorption or Raman scattering isn't calculated. A light atom's force constants and own wavenumbers are with every other atom held, along its three principal axes, and aren't lines of a spectrum. Its quartiles are those of the wavenumbers among which its kinetic energy along that axis is shared once all atoms move. Inside the host's bands these are rough, since they rest mostly on the perfect crystal's force constants, and are no sharp lines. A small v is a vacancy.", "notes": ["In the search another spin lay within about 0.1 eV, so its spin is undecided."], "structure_in_r²SCAN": {"shape": "One B lies on a 4-fold site of Al, with 4 N at 1.59 to 1.68 Å. A 4-fold site of Al is empty, 3.17 Å from the B.", "point_group": "C1", "atoms_Å": {"B#1": "0.000 0.000 0.000", "N#2": "1.156 -0.900 -0.615", "N#3": "0.042 0.001 1.653", "N#4": "0.036 1.579 -0.561", "N#5": "-1.359 -0.809 -0.570", "N#6": "4.888 -0.983 -0.680", "N#7": "3.178 -0.003 2.003", "N#8": "3.185 1.956 -0.684"}, "largest_force_left_eV/Å": 0.01}, "electrons_in_r²SCAN": {"net_spin_μB": 3, "moments_in_the_atoms'_spheres_μB": {"N#2": 0.56, "N#5": 0.07, "N#6": 0.47, "N#7": 0.4, "N#8": 0.49}, "least_gap_within_one_spin_at_the_k_point_eV": 1.07, "energies_of_other_net_spins_above_it_unrelaxed_eV": {"1 μB": 0.09, "5 μB": 5.34}}, "top_of_the_host's_phonon_bands_in_r²SCAN": "898 cm⁻¹, from the force constants of a perfect cell of 160 sites. Those lack the long-range field of the longest longitudinal optical waves, which may lie higher, or in a gap. Without that field a gap among the optical bands can also close, and a mode in it then isn't listed.", "local_modes": "In r²SCAN none was found about B#1, whose motion is shared among the host's own modes, or only weakly localised.", "light_atoms_in_r²SCAN": [{"atom": "B#1", "neighbours_Å": {"N#2": 1.589, "N#3": 1.653, "N#4": 1.676, "N#5": 1.681}, "principal_axes": [{"axis": "-0.66 0.53 0.53", "force_constant_eV/Å²": 20.1, "own_wavenumber_cm⁻¹": 705, "quartiles_cm⁻¹": [560, 720, 870]}, {"axis": "0.20 -0.56 0.80", "force_constant_eV/Å²": 16.0, "own_wavenumber_cm⁻¹": 629, "quartiles_cm⁻¹": [530, 590, 750]}, {"axis": "0.72 0.64 0.27", "force_constant_eV/Å²": 12.9, "own_wavenumber_cm⁻¹": 564, "quartiles_cm⁻¹": [460, 540, 620]}]}], "own_wavenumber_of_B#1_along_its_stiffest_axis": {"by_method_cm⁻¹": {"r²SCAN": 705, "HSE06": 732, "PBEsol": 722, "RPBE": 710}, "methods'_range_as_%_of_their_mean": 3.7}, "bonds_by_method_Å": {"B#1–N#2": {"r²SCAN": 1.589, "HSE06": 1.593, "PBEsol": 1.576, "RPBE": 1.585}}, "host_crystal": {"primitive_cell_Å": ["3.1071 0.0000 0.0000", "-1.5536 2.6908 0.0000", "0.0000 0.0000 4.9789"], "supercell_matrices": {"72 sites": [[-3, -1, -1], [3, 1, -1], [0, -3, 1]]}}, "run_times": ["r²SCAN relaxation, force constants and local modes, in VASP, in the small cell (71 atoms): 6,732 s on 16 vCPUs (AMD EPYC).", "HSE06 relaxation and displacements, in VASP, in the small cell (71 atoms): 1,437 s on 32 vCPUs (AMD EPYC).", "PBEsol relaxation and displacements, in VASP, in the small cell (71 atoms): 265 s on 16 vCPUs (AMD EPYC).", "RPBE relaxation and displacements, in VASP, in the small cell (71 atoms): 299 s on 16 vCPUs (Intel Xeon).", "r²SCAN single point at another spin, in VASP, in the small cell, 2 runs (71 atoms): 100 to 123 s each on 16 vCPUs (AMD EPYC)."]}